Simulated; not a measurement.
{"reaction": "RuF5 + SiH3 → RuF4 + SiH3F", "what": "Abstraction in the gas: SiH3 takes F from Ru.", "about": "One reaction of two uncharged molecules in the gas. The first is a precursor for atomic layer or chemical vapour deposition, a fragment of one or the product of its earlier exchanges, and the other a co-reactant, etchant, by-product or radical that it may meet. Such reactions run where doses overlap, and are only analogues of those on a surface. The reaction was listed by rule, so the same pair may react faster in another way, and its molecules may never have been made. Each is taken as a monomer, though some, such as BH3 and many of Al's, dimerise. Formulas show which atoms are joined, and no multiple bonds.", "method": {"program": "PySCF 2.15.1, in Gaussian basis sets with density fitting. Elements beyond Kr have scalar-relativistic core potentials, and lighter ones no relativity.", "search": "The learned potential OrbMol-v2 searched each molecule's shapes, conformers and spins. It sought the path from random guesses with the bonds half made, and by drawing the free molecules together, and followed each saddle down on both sides. Isomers of one complex are taken to interconvert freely.", "structures": "The lowest few forms of each molecule and the lowest path's saddles were relaxed in ωB97X-D3(BJ), in def2-TZVP with def2-SVP on C and H. So were that path's intermediates, and the reactants' complex and the deepest one where the potential binds them by over 34 kJ/mol, in one whole spin. That functional also gave the harmonic vibrations (by finite differences), the dipoles, the Mayer bond orders and the Hirshfeld charges, whose free atoms are spherical, spin-restricted Hartree–Fock ones.", "energies": "Single points on those structures in def2-TZVPD, with no counterpoise correction. ωB97M-V is the main method, and each molecule has the spin that is lowest in it. Open shells are unrestricted, and so is a singlet saddle, pair's complex or molecule with a partly filled d shell, where ωB97X-D3(BJ) finds that lower. Those states were tested for stability only in that functional, from which the others start. The d⁰ molecules of Cr, Ru and Os were tested too, unless a doubt says otherwise, but are taken as open shells only where all four functionals prefer that by 8 kJ/mol or more, since exact exchange favours it. Other singlet molecules are restricted and untested. r²SCAN has no exact exchange, and usually puts barriers too low. Spin–orbit coupling is left out, but for the levels of free O, OH and halogen atoms, which are from separate first-order PBE0 runs in our DFT code.", "CCSD(T)": "On restricted Hartree–Fock orbitals with a frozen core, in def2-TZVPP, plus MP2's change on going to def2-QZVPP. It isn't extrapolated to a complete basis. Transition metals' outer s and p shells, and the d shells of Ga to Br and In to I, are correlated in these valence bases with no counterpoise correction, which overbinds their saddles and complexes (by up to 26 kJ/mol, or 39%, in a few tests in MP2).", "thermal_terms": "Ideal gases at 1 bar, of rigid rotors with unscaled harmonic vibrations, each in one conformer. The entropy of modes under about 100 cm⁻¹ is damped by Grimme's formula. All the methods share these terms.", "rates": "Transition-state theory from the free reactants over each saddle, with Eckart's tunnelling. That is in series with their meeting, as hard spheres 5 Å across, and with the products' parting, by detailed balance with such a meeting (or for a single product, with its falling apart at kT/h). They're forward rates, in the limit of high pressure, with any complex in a steady state. An error of 10 kJ/mol changes one eightfold at 300 °C. The shared entropies' error can be tenfold too, and isn't in the spread."}, "known_errors": ["Against measurements on small molecules, ωB97M-V missed three of our five marks. Its reaction enthalpies are off by 7 kJ/mol on average (8%) in 27 cases with no transition metal, which passed, and by 20 (24%) in 14 with one, which missed. Its 16 rates of abstraction are off threefold on average, which passed. Its 12 other rates are off twentyfold, and their changes between like cases by 106%, which missed. The worst are its only two of transition metals: Ti(NMe2)4 with NH3 is ten million times too slow, for no known reason, and Fe(CO)4 with H2, which changes spin, 20,000 times too fast. Its 20 activation energies are off by 7 kJ/mol (42%), which missed. In that order CCSD(T), which lacks that Ti case, is off by 6%, 16%, elevenfold, eightfold and 21%. Four more cases have no calculated rate. Nearly all the rates are of silanes and germanes, and none is of Mo, W, Ru, Rh or Ir, nor of an exchange between centres, a silylation, an addition to an oxo or a transfer of O.", "In 47 random cases with a rate, most of them small, a separate search from other random starts gave one over ten times higher in 1 (2%), by 300,000 times, and over ten times lower in 2.", "DFT refines only the potential's lowest saddle for a stage, unless that fails. "], "molecules": {"RuF5": {"spin": "quartet", "reacting_bonds": ["Ru–F 1.83 Å, order 0.89"], "charges_e": ["Ru +1.02"], "dipole_D": 0.68, "symmetry_number": 4}, "SiH3": {"spin": "doublet", "dipole_D": 0.01, "symmetry_number": 3}, "RuF4": {"spin": "quintet", "charges_e": ["Ru +0.99"], "dipole_D": 0.0, "symmetry_number": 4}, "SiH3F": {"spin": "singlet", "reacting_bonds": ["Si–F 1.61 Å, order 1.06"], "charges_e": ["Si +0.43"], "dipole_D": 1.32, "symmetry_number": 3}}, "reaction_enthalpy_at_298_K_kJ_mol": {"ωB97M-V": -395.0, "PW6B95-D3(BJ)": -372.4, "PBE0-D3(BJ)": -358.9, "r²SCAN-D4": -319.8, "CCSD(T)": -396.0, "range": "76.2 kJ/mol, 21% of their mean size", "signs": "agree"}, "of_which_zero_point_kJ_mol": 8.3, "reaction_entropy_at_298_K_J_mol_K": 3.9, "ωB97M-V_reaction_free_energy_at_1_bar_kJ_mol": {"100 °C": -396.3, "200 °C": -396.3, "300 °C": -396.0, "400 °C": -395.7}, "paths": [{"whole_spin": "quintet", "tries": 80, "path": "The lowest found. A lower one may exist.", "stages": [{"no_barrier": "On the potential the free reactants can fall together into the products' complex with no barrier. ωB97X-D3(BJ) single points at 18 places on that approach, from -3 to -442 kJ/mol over those molecules in their lowest spins, show none over 4 kJ/mol, though one between two of them wouldn't show, and that functional and basis tend to bind more than ωB97M-V does."}], "lowest_complexes_found": [{"what": "the products' complex", "enthalpy_over_the_free_reactants_at_298_K_kJ_mol": {"ωB97M-V": -442.0, "PW6B95-D3(BJ)": -414.6, "PBE0-D3(BJ)": -398.3, "r²SCAN-D4": -365.0, "range": "77.0 kJ/mol, 19% of their mean size", "signs": "agree"}, "entropy_at_298_K_J_mol_K": -117.0, "parting": ["Ru–F 2.36 Å, order 0.17"], "forming": ["Si–F 1.65 Å, order 0.84"], "charge_on_the_first_reactants_atoms_e": -0.27, "spin_on_them": 3.99}]}], "rates": {"no_saddle": "The methods enter only by the reaction's free energy, so their agreement says nothing of the rate's error.", "°C": [100, 200, 300, 400], "log10_rate_constant_cm3_per_molecule_and_s": {"hard spheres": [-9.4, -9.3, -9.3, -9.2]}, "ωB97M-V_log10_chance_per_collision": [0.0, 0.0, 0.0, 0.0], "ωB97M-V_limited_at_300_°C_by": "the reactants' meeting, so this is only a ceiling, and the need to line up can make the real rate far lower"}, "run_times": ["search over shapes, conformers and spins, with the learned potential OrbMol-v2, 4 runs (4 to 6 atoms): 12 to 35 s each on 4 vCPUs (AMD EPYC, Intel Xeon).", "ωB97X-D3(BJ) relaxations and vibrations, and single points in four functionals, in PySCF, 2 runs (5 to 6 atoms): 4,340 to 4,537 s each on 16 vCPUs (AMD EPYC, Intel Xeon).", "ωB97X-D3(BJ) relaxations and vibrations, and single points in four functionals, in PySCF, 2 runs (4 to 5 atoms): 22 to 30 s each on 4 vCPUs (AMD EPYC).", "search for a reaction's path, with the learned potential OrbMol-v2 (10 atoms): 138 s on 16 vCPUs (AMD EPYC).", "ωB97X-D3(BJ) single points along a path, in PySCF (10 atoms): 1,015 s on 8 vCPUs (AMD EPYC).", "ωB97X-D3(BJ) relaxation of a complex, its vibrations, and single points in four functionals, in PySCF, 2 runs (10 atoms): 970 to 1,831 s each on 8 vCPUs (Intel Xeon).", "CCSD(T) in a triple-zeta basis, and MP2 in that and a quadruple-zeta one, in PySCF (6 atoms): 1,750 s on 16 vCPUs (AMD EPYC).", "CCSD(T) in a triple-zeta basis, and MP2 in that and a quadruple-zeta one, in PySCF, 2 runs (4 to 5 atoms): 16 to 18 s each on 4 vCPUs (AMD EPYC).", "CCSD(T) in a triple-zeta basis, and MP2 in that and a quadruple-zeta one, in PySCF (5 atoms): 1,692 s on 8 vCPUs (AMD EPYC)."]}